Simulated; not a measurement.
{"series": "Defects on a site of Si in orthorhombic Si2N2O, at the charge 0", "what_changes": "the guest", "about": "These values are gathered from the members' own records, and the series may have further members that aren't given here. A pair of members is compared in the methods that have both. The methods disagree on it if two put it in opposite orders, each by more than any stated margin, and it's otherwise too close to tell if one is within that margin. Signs are counted likewise. A percentage is null where the mean size is within the margin. Agreement between methods doesn't show that they're right.", "quantities": [{"quantity": "the relaxation volume, in Å³", "methods_and_checks": ["Plane-wave PAW DFT, from supercells' stresses, with each method on its own lattice. Against measurements, and as a share of their mean size, HSE06 missed the volumes of 12 dopants in Si, Ge, GaAs and diamond by 20% on average, the pressure shifts of 16 levels in Si, Ge, GaAs and InP by 19%, and the traceless dipoles of 6 defects in Si and diamond by 26%, with every clear sign right. Most of those levels' shifts are largely the band's own. No other host was checked, and so no oxide or nitride."], "members": [{"member": "Al on a site of Si", "HSE06": 6.5, "DD-r²SCAN": 6.4, "HSEsol": 6.3}, {"member": "B on a site of Si", "HSE06": -9.1, "DD-r²SCAN": -8.5, "r²SCAN": -9.3}, {"member": "Bi on a site of Si", "HSE06": 13.7, "DD-r²SCAN": 13.3, "r²SCAN": 14.2}, {"member": "Co on a site of Si", "HSE06": 6.7, "DD-r²SCAN": 6.0, "r²SCAN": 7.0}, {"member": "Cr on a site of Si", "HSE06": 5.3, "DD-r²SCAN": 5.2, "r²SCAN": 5.4}, {"member": "Fe on a site of Si", "HSE06": 4.9, "DD-r²SCAN": 8.6, "r²SCAN": 4.9}, {"member": "Ge on a site of Si", "HSE06": 4.3, "DD-r²SCAN": 4.2, "r²SCAN": 4.3}, {"member": "Mn on a site of Si", "HSE06": 4.0, "DD-r²SCAN": 3.9, "r²SCAN": 4.1}, {"member": "Ni on a site of Si", "HSE06": 7.0, "DD-r²SCAN": 7.1, "r²SCAN": 6.3}, {"member": "Sb on a site of Si", "HSE06": 11.0, "DD-r²SCAN": 10.6, "r²SCAN": 11.4}, {"member": "Sc on a site of Si", "HSE06": 12.4, "DD-r²SCAN": 12.1, "r²SCAN": 13.1}, {"member": "Sn on a site of Si", "HSE06": 11.3, "DD-r²SCAN": 11.1, "r²SCAN": 11.3}, {"member": "Ti on a site of Si", "HSE06": 8.4, "DD-r²SCAN": 8.4, "r²SCAN": 8.7}, {"member": "Zn on a site of Si", "HSE06": 9.0, "DD-r²SCAN": 9.0, "r²SCAN": 7.9, "HSEsol": 8.2}, {"member": "a vacancy of Si", "HSE06": -10.2, "DD-r²SCAN": -10.7, "r²SCAN": -10.8}, {"member": "vanadium on a site of Si", "HSE06": 6.6, "DD-r²SCAN": 6.4, "r²SCAN": 6.7}], "agreement": {"margin": 0.7, "all methods": {"on_each_member's_sign": {"agree": 16, "disagree": 0}, "on_each_pair's_order": {"agree": 103, "disagree": 4, "too_close_to_tell": 13}}, "DD-r²SCAN against HSE06": {"on_each_member's_sign": {"agree": 16, "disagree": 0}, "on_each_pair's_order": {"agree": 103, "disagree": 4, "too_close_to_tell": 13}, "mean_difference": 0.0812, "mean_absolute_difference_as_percent_of_the_mean_size": 5.8, "mean_absolute_difference_in_changes_between_members_as_percent_of_their_mean_size": 11.2}, "r²SCAN against HSE06": {"on_each_member's_sign": {"agree": 15, "disagree": 0}, "on_each_pair's_order": {"agree": 97, "disagree": 0, "too_close_to_tell": 8}, "mean_difference": -0.00667, "mean_absolute_difference_as_percent_of_the_mean_size": 4.1, "mean_absolute_difference_in_changes_between_members_as_percent_of_their_mean_size": 7.4}, "HSEsol against HSE06": {"on_each_member's_sign": {"agree": 2, "disagree": 0}, "on_each_pair's_order": {"agree": 1, "disagree": 0}, "mean_difference": -0.5, "mean_absolute_difference_as_percent_of_the_mean_size": 6.5, "mean_absolute_difference_in_changes_between_members_as_percent_of_their_mean_size": 24.0}}}]}